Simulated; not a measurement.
{"material": "amorphous Ge₂₃Se₇₇", "family": "chalcogenide glasses", "design": {"Ge": 23, "As": 0, "Sb": 0, "Si": 0, "Ga": 0, "chalcogens": {"Se": 100}}, "nominal_atomic_percent": {"Ge": 23, "Se": 77.0}, "method": "One small cell of this glass, which a learned potential quenched from the melt. r²SCAN-D3 in the DFT code relaxed the atoms without spin, in a cell whose volume the potential had set, and HSE06 was run on the result. A gap lies between a cell's highest filled and lowest empty levels at Γ. The gap without tail states leaves about four orbitals per hundred atoms out of each band. The formation energy is from the elements' crystals, with no correction. The quench is many orders of magnitude faster than any real melt's, and the glass has no hydrogen or pores, so a deposited film may be denser or lighter. This composition may crystallise or unmix when it is really melted. In tests r²SCAN-D3 lowered the potential's resting cells by 20 to 75 meV/atom, so the potential's structures are approximate.", "check_against_measurements": "None of these values has been checked against measurements.", "atoms_in_the_cell": {"Ge": 19, "Se": 62}, "shows_crystalline_order": false, "formation_energy_ev_per_atom": -0.125, "r2scan_gap_ev": 1.511, "r2scan_gap_without_tail_states_ev": 1.862, "hse06_gap_ev": 2.113, "hse06_gap_without_tail_states_ev": 2.489, "relaxation": {"converged": true, "steps": 16, "energy_change_ev": -1.88, "largest_force_left_ev_per_angstrom": 0.024}, "structure_from_the_learned_potential": {"cubic_cell_side_angstrom": 13.862, "positions_angstrom": {"Ge": [[9.332, 8.629, 2.787], [11.913, 2.558, 8.4], [8.044, 6.329, 9.175], [11.756, 8.333, 5.257], [0.393, 9.324, 12.383], [4.766, 12.378, 9.963], [4.083, 1.939, 9.301], [7.188, 8.461, 11.195], [12.966, 11.522, 6.458], [2.719, 7.839, 0.564], [3.82, 8.159, 3.311], [9.749, 3.925, 11.046], [13.588, 2.221, 1.972], [3.046, 2.518, 3.387], [4.893, 2.417, 5.862], [1.467, 11.03, 9.495], [10.897, 2.676, 13.616], [11.034, 13.052, 9.219], [6.433, 12.885, 2.789]], "Se": [[10.961, 10.231, 11.456], [0.599, 0.032, 2.388], [0.916, 12.559, 11.255], [6.022, 1.148, 1.785], [4.481, 13.563, 12.017], [5.82, 12.873, 5.092], [1.95, 9.228, 2.336], [9.087, 0.263, 8.346], [12.195, 9.944, 13.426], [9.942, 2.115, 7.145], [6.129, 7.758, 9.181], [12.278, 13.563, 5.371], [4.272, 8.912, 12.973], [12.887, 0.635, 9.409], [9.874, 1.66, 11.736], [7.091, 11.829, 9.733], [9.66, 9.414, 5.003], [13.261, 2.467, 13.487], [10.133, 4.883, 13.202], [8.742, 12.252, 2.623], [1.482, 6.488, 5.388], [7.594, 4.169, 10.08], [4.935, 11.357, 1.775], [10.049, 1.667, 1.712], [0.908, 7.117, 13.139], [7.537, 7.021, 2.876], [12.458, 12.884, 3.135], [2.81, 1.353, 5.448], [4.066, 13.729, 8.164], [3.65, 0.936, 1.693], [13.418, 9.917, 4.753], [11.314, 7.666, 1.881], [4.986, 3.615, 7.904], [6.101, 7.404, 13.029], [8.76, 3.852, 4.505], [5.768, 9.527, 3.027], [9.144, 6.23, 7.086], [11.927, 6.461, 3.801], [1.193, 3.877, 2.803], [9.337, 7.538, 10.76], [0.639, 7.47, 7.36], [3.909, 6.279, 1.864], [1.259, 11.991, 7.33], [12.132, 7.274, 7.357], [8.692, 10.358, 1.24], [0.209, 9.088, 10.026], [1.271, 4.111, 8.413], [11.341, 10.961, 8.096], [4.83, 3.94, 4.039], [5.512, 1.681, 11.21], [8.573, 4.956, 2.422], [3.604, 7.503, 5.567], [1.83, 2.462, 9.984], [11.56, 2.753, 3.133], [3.719, 10.276, 9.661], [1.891, 11.136, 12.918], [13.625, 3.195, 6.853], [7.195, 10.754, 11.817], [6.846, 1.039, 5.689], [7.387, 5.085, 5.975], [10.576, 12.53, 11.513], [11.589, 4.553, 9.69]]}}, "structure_relaxed_by_dft": {"cubic_cell_side_angstrom": 13.862, "positions_angstrom": {"Ge": [[9.655, 8.665, 2.686], [12.068, 2.487, 8.485], [7.731, 6.155, 9.152], [12.004, 8.279, 5.304], [0.177, 9.392, 12.267], [4.736, 12.257, 9.593], [4.204, 1.896, 9.265], [6.814, 8.197, 11.226], [12.817, 11.694, 6.524], [2.605, 8.059, 0.513], [3.504, 8.395, 3.386], [9.635, 3.734, 11.043], [13.772, 2.032, 1.781], [3.321, 2.579, 3.062], [4.882, 2.436, 5.713], [1.244, 11.288, 9.502], [10.741, 2.75, 13.722], [10.817, 13.078, 9.41], [6.551, 12.827, 2.972]], "Se": [[10.443, 10.096, 11.586], [0.846, 13.754, 2.311], [0.848, 12.67, 11.421], [6.416, 1.043, 1.794], [4.644, 13.414, 11.68], [6.101, 12.872, 5.329], [1.778, 9.53, 2.23], [9.054, 0.571, 8.553], [11.966, 9.939, 13.327], [10.35, 1.77, 7.006], [5.567, 7.097, 9.543], [12.076, 13.389, 4.968], [4.23, 9.204, 13.045], [12.617, 0.657, 9.886], [9.465, 1.604, 12.08], [6.942, 11.454, 9.215], [9.97, 9.443, 4.92], [13.042, 2.242, 13.397], [10.025, 4.957, 13.065], [8.909, 12.317, 2.744], [1.944, 6.017, 5.934], [7.732, 3.829, 9.637], [5.154, 11.312, 1.853], [10.165, 1.912, 2.009], [0.831, 7.232, 13.053], [7.854, 7.044, 2.582], [12.724, 12.62, 2.861], [2.975, 1.224, 4.984], [4.017, 13.787, 7.947], [4.179, 1.338, 1.208], [13.776, 9.835, 5.425], [11.724, 7.849, 1.804], [4.697, 3.655, 7.754], [6.147, 7.831, 13.459], [9.008, 4.118, 4.656], [5.601, 9.59, 3.404], [8.552, 6.914, 7.071], [12.254, 6.576, 3.71], [1.458, 3.778, 2.232], [8.99, 7.338, 10.757], [0.594, 6.986, 7.633], [3.672, 6.502, 1.936], [0.896, 12.58, 7.54], [12.152, 6.803, 7.194], [8.905, 10.492, 1.293], [13.768, 9.353, 9.911], [1.276, 4.04, 9.069], [11.092, 11.125, 8.055], [4.877, 4.104, 3.991], [5.848, 1.432, 10.938], [8.824, 4.984, 2.357], [3.439, 7.814, 5.676], [2.145, 2.344, 10.412], [12.002, 2.798, 3.165], [3.399, 10.327, 9.474], [1.69, 11.122, 12.973], [0.171, 3.013, 7.256], [6.911, 10.561, 11.38], [6.909, 1.147, 5.724], [7.403, 5.32, 5.74], [10.053, 12.4, 11.559], [11.639, 4.323, 9.93]]}}, "run_times": ["a learned potential's quench at 0.5 K/ps in LAMMPS, 4 melts to a run, 4 runs (400 atoms): 5,763 to 5,833 s each on 4 vCPUs (AMD EPYC).", "a learned potential's quench of 6 small cells in LAMMPS (79 atoms): 194 s on 4 vCPUs (AMD EPYC).", "r²SCAN-D3 relaxation, 6 runs (79 to 81 atoms): 131 to 389 s each on 16 vCPUs (AMD EPYC, Intel Xeon).", "r²SCAN-D3 single point, 6 runs (79 to 81 atoms): 7 to 13 s each on 16 vCPUs (AMD EPYC, Intel Xeon).", "HSE06 single point, 6 runs (79 to 81 atoms): 31 to 54 s each on 16 vCPUs (AMD EPYC, Intel Xeon)."]}